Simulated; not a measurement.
{"series": "Selective deposition: Ru(acac)₂(CO)₂ [bis(acetylacetonato)dicarbonylruthenium] on a layer of each inhibitor on bare TiN(100)", "what_changes": "the inhibitor", "about": "These values are gathered from the members' own records, and the series may have further members that aren't given here. A pair of members is compared in the methods that have both. The methods disagree on it if two put it in opposite orders, each by more than any stated margin, and it's otherwise too close to tell if one is within that margin. Signs are counted likewise. A percentage is null where the mean size is within the margin. Agreement between methods doesn't show that they're right.", "quantities": [{"quantity": "the whole precursor's adsorption energy on the full layer, in eV", "methods_and_checks": ["Plane-wave PAW DFT on slabs in the DFT code. Learned potentials proposed the structures, r²SCAN+rVV10 converged them, and any other method is a single point on those. Energies have no zero-point terms. Each member has the fastest of its searched reactions, by transition-state theory at 250 °C and 10 Pa, so the sort can change along the series. A product can fall back until its by-product leaves, or until a further step uses it up, which is assumed to take a second. An H atom that splits off an arriving molecule on a metal is assumed not to return. The layer is one packing in a small periodic cell, on an ideal slab, and a missing molecule repeats in every cell. A real layer has a range of gaps, and boundaries and dirt, and can spread aside to make room. A co-reactant can also change it, as by hydrolysing a silane's remaining ligands. So these numbers don't say whether a real film grows. No barrier in a layer has been checked against a measurement. Forty cases on layers were searched again, from another seed and with twice the effort. In r²SCAN+rVV10, 76 bound states moved by 0.06 eV on average (5% of the binding), and three were lower by 0.2 to 0.9 eV. 126 reactions' tops moved by 0.15 eV (13% of their mean distance from the gas's level): 12 were lower by 0.2 to 1.3 eV, and 14 higher by 0.2 to 1.0. So the fastest rate at 250 °C moved over a hundredfold on 17 of 75 faces. Both searches share their potentials and their rules for sites, and can miss the same path. These are calculated steps on ideal slabs, and no forecast of whether or where a film grows, even where the methods agree. A rule that we built on such steps called 22 of 50 published cases of selective deposition rightly (44%), where always saying “no selectivity” gets 25."], "members": [{"member": "BuSH [butanethiol]", "r²SCAN+rVV10": -0.47, "rev-vdW-DF2": -0.4, "optB88-vdW": -0.65}, {"member": "Hacac [acetylacetone (enol)]", "r²SCAN+rVV10": -0.72, "rev-vdW-DF2": -0.6, "optB88-vdW": -0.9}, {"member": "SiMe₂(NMe₂)₂ [bis(dimethylamino)dimethylsilane]", "r²SCAN+rVV10": -1.05, "rev-vdW-DF2": -0.83, "optB88-vdW": -1.21}, {"member": "aniline", "r²SCAN+rVV10": -0.63, "rev-vdW-DF2": -0.53, "optB88-vdW": -0.8}]}, {"quantity": "the energy of the fastest reaction's top on the full layer, from the reactants, in eV", "methods_and_checks": ["Plane-wave PAW DFT on slabs in the DFT code. Learned potentials proposed the structures, r²SCAN+rVV10 converged them, and any other method is a single point on those. Energies have no zero-point terms. Each member has the fastest of its searched reactions, by transition-state theory at 250 °C and 10 Pa, so the sort can change along the series. A product can fall back until its by-product leaves, or until a further step uses it up, which is assumed to take a second. An H atom that splits off an arriving molecule on a metal is assumed not to return. The layer is one packing in a small periodic cell, on an ideal slab, and a missing molecule repeats in every cell. A real layer has a range of gaps, and boundaries and dirt, and can spread aside to make room. A co-reactant can also change it, as by hydrolysing a silane's remaining ligands. So these numbers don't say whether a real film grows. No barrier in a layer has been checked against a measurement. Forty cases on layers were searched again, from another seed and with twice the effort. In r²SCAN+rVV10, 76 bound states moved by 0.06 eV on average (5% of the binding), and three were lower by 0.2 to 0.9 eV. 126 reactions' tops moved by 0.15 eV (13% of their mean distance from the gas's level): 12 were lower by 0.2 to 1.3 eV, and 14 higher by 0.2 to 1.0. So the fastest rate at 250 °C moved over a hundredfold on 17 of 75 faces. Both searches share their potentials and their rules for sites, and can miss the same path. These are calculated steps on ideal slabs, and no forecast of whether or where a film grows, even where the methods agree. A rule that we built on such steps called 22 of 50 published cases of selective deposition rightly (44%), where always saying “no selectivity” gets 25."], "members": [{"member": "BuSH [butanethiol]", "note": "Ru(acac)₂(CO)₂ → C₁₂H₁₃O₆Ru* + H*, by C–H scission, with the H going to the face's N. Its top is a constrained structure, and no saddle. Somewhere on its path inhibitors have moved across the face, with no barrier calculated for that.", "r²SCAN+rVV10": 5.06, "rev-vdW-DF2": 5.21, "optB88-vdW": 4.82}, {"member": "Hacac [acetylacetone (enol)]", "note": "Ru(acac)₂(CO)₂ → C₁₂H₁₃O₆Ru* + H*, by C–H scission, with the H going to the face's N. Its top is a constrained structure, and no saddle.", "r²SCAN+rVV10": 2.3, "rev-vdW-DF2": 2.57, "optB88-vdW": 2.22}, {"member": "SiMe₂(NMe₂)₂ [bis(dimethylamino)dimethylsilane]", "note": "[C₂H₆N]* + Ru(acac)₂(CO)₂ → [C₂H₆N]Ru(acac)₂(CO)* + CO, where the inhibitor's group is in square brackets. Its top is a constrained structure, and no saddle. The path was still rising at its top, so the true one may be higher, unless that rise was only the springs' strain.", "rev-vdW-DF2": 1.72, "optB88-vdW": 1.25}, {"member": "aniline", "note": "Ru(acac)₂(CO)₂ → C₁₂H₁₃O₆Ru* + H*, by C–H scission, with the H going to the face's N. Its top is a constrained structure, and no saddle.", "r²SCAN+rVV10": 3.56, "rev-vdW-DF2": 3.88, "optB88-vdW": 3.49}]}, {"quantity": "the whole precursor's adsorption energy on the layer with one molecule missing, in eV", "methods_and_checks": ["Plane-wave PAW DFT on slabs in the DFT code. Learned potentials proposed the structures, r²SCAN+rVV10 converged them, and any other method is a single point on those. Energies have no zero-point terms. Each member has the fastest of its searched reactions, by transition-state theory at 250 °C and 10 Pa, so the sort can change along the series. A product can fall back until its by-product leaves, or until a further step uses it up, which is assumed to take a second. An H atom that splits off an arriving molecule on a metal is assumed not to return. The layer is one packing in a small periodic cell, on an ideal slab, and a missing molecule repeats in every cell. A real layer has a range of gaps, and boundaries and dirt, and can spread aside to make room. A co-reactant can also change it, as by hydrolysing a silane's remaining ligands. So these numbers don't say whether a real film grows. No barrier in a layer has been checked against a measurement. Forty cases on layers were searched again, from another seed and with twice the effort. In r²SCAN+rVV10, 76 bound states moved by 0.06 eV on average (5% of the binding), and three were lower by 0.2 to 0.9 eV. 126 reactions' tops moved by 0.15 eV (13% of their mean distance from the gas's level): 12 were lower by 0.2 to 1.3 eV, and 14 higher by 0.2 to 1.0. So the fastest rate at 250 °C moved over a hundredfold on 17 of 75 faces. Both searches share their potentials and their rules for sites, and can miss the same path. These are calculated steps on ideal slabs, and no forecast of whether or where a film grows, even where the methods agree. A rule that we built on such steps called 22 of 50 published cases of selective deposition rightly (44%), where always saying “no selectivity” gets 25."], "members": [{"member": "BuSH [butanethiol]", "r²SCAN+rVV10": -0.59, "rev-vdW-DF2": -0.49, "optB88-vdW": -0.8}, {"member": "Hacac [acetylacetone (enol)]", "r²SCAN+rVV10": -0.73, "rev-vdW-DF2": -0.52, "optB88-vdW": -0.92}, {"member": "SiMe₂(NMe₂)₂ [bis(dimethylamino)dimethylsilane]", "r²SCAN+rVV10": -4.27, "rev-vdW-DF2": -3.48, "optB88-vdW": -4.0}, {"member": "aniline", "r²SCAN+rVV10": -0.86, "rev-vdW-DF2": -0.64, "optB88-vdW": -1.05}]}, {"quantity": "the energy of the fastest reaction's top on the layer with one molecule missing, from the reactants, in eV", "methods_and_checks": ["Plane-wave PAW DFT on slabs in the DFT code. Learned potentials proposed the structures, r²SCAN+rVV10 converged them, and any other method is a single point on those. Energies have no zero-point terms. Each member has the fastest of its searched reactions, by transition-state theory at 250 °C and 10 Pa, so the sort can change along the series. A product can fall back until its by-product leaves, or until a further step uses it up, which is assumed to take a second. An H atom that splits off an arriving molecule on a metal is assumed not to return. The layer is one packing in a small periodic cell, on an ideal slab, and a missing molecule repeats in every cell. A real layer has a range of gaps, and boundaries and dirt, and can spread aside to make room. A co-reactant can also change it, as by hydrolysing a silane's remaining ligands. So these numbers don't say whether a real film grows. No barrier in a layer has been checked against a measurement. Forty cases on layers were searched again, from another seed and with twice the effort. In r²SCAN+rVV10, 76 bound states moved by 0.06 eV on average (5% of the binding), and three were lower by 0.2 to 0.9 eV. 126 reactions' tops moved by 0.15 eV (13% of their mean distance from the gas's level): 12 were lower by 0.2 to 1.3 eV, and 14 higher by 0.2 to 1.0. So the fastest rate at 250 °C moved over a hundredfold on 17 of 75 faces. Both searches share their potentials and their rules for sites, and can miss the same path. These are calculated steps on ideal slabs, and no forecast of whether or where a film grows, even where the methods agree. A rule that we built on such steps called 22 of 50 published cases of selective deposition rightly (44%), where always saying “no selectivity” gets 25."], "members": [{"member": "BuSH [butanethiol]", "note": "[C₄H₉S]* + Ru(acac)₂(CO)₂ → [C₄H₉S]Ru(acac)₂(CO)* + CO, where the inhibitor's group is in square brackets. Its top is a constrained structure, and no saddle. Its products apart lie higher still.", "r²SCAN+rVV10": 2.66, "rev-vdW-DF2": 3.05, "optB88-vdW": 2.42}, {"member": "Hacac [acetylacetone (enol)]", "note": "[C₅H₇O₂]* + Ru(acac)₂(CO)₂ → [C₅H₇O₂]Ru(acac)₂(CO)* + CO, where the inhibitor's group is in square brackets. Its top is a constrained structure, and no saddle. Somewhere on its path other bonds changed too, or an inhibitor was pushed up.", "rev-vdW-DF2": 2.66, "optB88-vdW": 2.1}, {"member": "SiMe₂(NMe₂)₂ [bis(dimethylamino)dimethylsilane]", "note": "Ru(acac)₂(CO)₂ → C₁₂H₁₃O₆Ru* + H*, by C–H scission, with the H going to the face's N.", "r²SCAN+rVV10": -3.12, "rev-vdW-DF2": -2.35, "optB88-vdW": -2.78}, {"member": "aniline", "note": "[C₆H₆N]* + Ru(acac)₂(CO)₂ → [C₆H₆N]Ru(acac)₂(CO)* + CO, where the inhibitor's group is in square brackets.", "rev-vdW-DF2": 2.3, "optB88-vdW": 1.67}]}]}